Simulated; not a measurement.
{"formula": "Na10SrSi12", "space_group": "I-43m", "property": "band gap", "method": {"name": "HSE06, without phonons or spin–orbit coupling, but for the values that name the coupling", "program": "dft", "known_error": "In our tests on 150 semiconductors to which it gave 1 to 4 eV, HSE06 missed the measured gap by 0.3 eV on average, and was up to about 1 eV too narrow in ionic ones."}, "notes": ["HSE06's band edges were sought on its k-mesh, at points where the ground state's bands lie at or near their edges, and where its own levels pointed to a narrower gap. So a place that symmetry doesn't fix is usually taken from those bands, and is only rough.", "Coordinates of k are in the reciprocal axes of the conventional cell."], "structure": {"cell": {"a": 10.22}, "sites": [["Na", "8c", 0.2001, 0.2001, 0.2001], ["Na", "12d", 0.25, 0.5, 0], ["Sr", "2a", 0, 0, 0], ["Si", "24g", 0.0866, 0.0866, 0.7374]], "relaxed_in": "r²SCAN", "starting_structure": "a guess, made by putting other elements into another crystal's structure, and relaxing or resizing it with learned potentials"}, "values": {"band_gap_eV": 1.36, "gap_type": "indirect", "valence_top_at": "near k = (0.13, 0, 0)", "conduction_bottom_at": "N", "least_direct_gap_eV": 1.47, "least_direct_gap_at": "N", "band_gap_with_spin_orbit_eV": 1.36}, "ground_state": {"method": "r²SCAN", "program": "dft", "energy_above_hull_meV_per_atom": 61, "band_gap_eV": 1.16, "magnetic_order": "none"}, "notes_on_the_results": {"notes": ["Spin–orbit coupling doesn't change the gap in r²SCAN on this structure, and so is taken not to change HSE06's."]}, "run_times": {"this_property": ["HSE06 single point with band energies (23 atoms, 3×3×3 k-mesh, bands at 4 k-points): 75 s on 16 vCPUs (Intel Xeon).", "r²SCAN+SOC single point with band energies (23 atoms, 3×3×3 k-mesh, with a search for the band edges over many further k-points): 66 s on 16 vCPUs (Intel Xeon).", "Together these used 38 vCPU-minutes.", "Of these, the runs added for a study of the band edges with spin–orbit coupling (methods run: r²SCAN+SOC) used 18 vCPU-minutes.", "A calculation may also rest on runs that weren't added for it."]}}